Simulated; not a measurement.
{"formula": "Eu3SbO6", "space_group": "R-3", "property": "Bader charges", "method": {"name": "r²SCAN, with Bader's analysis of the density", "program": "our DFT code", "known_error": "In our tests on over 100 crystals, our DFT code's and VASP's mean charges of an element differed by 0.01 e in the median, and by about 0.3 e at most, in perchlorates, where our DFT code's match a calculation with all the electrons."}, "notes": ["A Bader charge is not an oxidation state: in a salt it's usually smaller, and in an alloy it also counts how the atoms share the space.", "Our own script averages the atoms' charges, and gives any maximum of the density on a bond between two like atoms of a non-metal or metalloid to those atoms.", "Electrons between the atoms, as in an electride, count as an atom's unless the density has a maximum there.", "The values leave out spin–orbit coupling.", "The remaining notes are on the crystal's structure and ground state.", "r²SCAN can make the volume of a compound of divalent Eu 5% too small.", "r²SCAN can choose the wrong magnetic order in a metal."], "caution": "The crystal's structure or ground state is in some doubt; see the notes after the results.", "values": {"mean_charges_e": {"Eu": 1.77, "Sb": 3.0, "O": -1.38}, "mean_basin_volumes_Å3": {"Eu": 18.0, "Sb": 9.2, "O": 15.6}}, "structure": {"cell": {"a": 9.769, "c": 11.374}, "sites": [["Eu", "18f", 0.0379, 0.268, 0.2084], ["Sb", "3a", 0, 0, 0], ["Sb", "3b", 0, 0, 0.5], ["O", "18f", 0.0257, 0.1757, 0.8944], ["O", "18f", 0.0288, 0.1879, 0.4058]], "relaxed_in": "r²SCAN", "starting_structure": "a guess, made by putting other elements into another crystal's structure, and relaxing or resizing it with learned potentials"}, "ground_state": {"method": "r²SCAN", "program": "our DFT code", "energy_above_hull_meV_per_atom": 2, "magnetic_order": "ferromagnetic"}, "notes_on_the_results": {"notes": ["The remaining notes are on the crystal's structure and ground state.", "r²SCAN puts europium's filled 4f states too high, which often closes a gap, and then makes its magnetic order unreliable. In that functional the crystal's electrons nearly fill whole bands, so the real one may well be a semiconductor."]}, "run_times": {"this_property": ["Our DFT code, r²SCAN single point with Bader charges (20 atoms, 320 k-points, spin-polarised): 2.6 min on 16 vCPUs (Intel Xeon)."]}}